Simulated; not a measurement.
{"material": "P4₂/mnm MgF₂(101) on R3m MoS₂(0001)", "family": "junctions of semiconductors and insulators", "design": {"substrate": "MoS2 R3m", "film": "MgF2", "fit": 1}, "method": "One abrupt interface between two stoichiometric slabs in vacuum, at 0 K, with the film strained to the substrate. Indices are on the axes of each space group's standard setting. Each crystal was relaxed beforehand in r²SCAN+rVV10 in VASP. The learned potential PET-MAD ranked its faces and endings, and with D3 chose the arrangement, and but for magnetic metals and some other magnets set the film's thinning and inner displacements and each slab's far face, which DFT holds as they are. r²SCAN+rVV10 in our DFT code (PAW, 480 eV, dipole correction) relaxed up to 6 Å on each side of the interface, and the same atoms of each slab alone, for up to three pairs of endings. The values are those of the pair with the highest work of separation less the cost of its two cuts, which is the potential's less what the bare slabs gain in DFT. Band edges are those of the unstrained bulk crystals in HSE06, plus any spin–orbit shift from r²SCAN in VASP, lined up by the atoms' potentials in each slab's middle, and followed to the interface along any field there.", "check_against_measurements": {"summary": "The valence offsets were compared with published measurements on 103 pairs, whatever face was measured, and the conduction offsets on 40, many of them derived from measured gaps. They were 0.91 and 0.93 eV off (root mean square). Half of the valence offsets were within 0.38 eV, but 19 missed by over 1 eV, and the worst by 3.9 eV. Sorted afterwards, those with a face that is said to be made neutral by a partly filled plane, or with a warning of a field, did no better than predicting no change, and those with a gap of over 6 eV were about 1.2 eV off. The work and the dipole are unchecked. About a fifth of the library was added after this comparison: most of its magnets, ordered alloys and semimetals, every crystal of over 24 atoms, and those with Pr, Nd or a noble gas.", "properties": {"valence offset": {"bar": "missed, with a mean error in a change of 0.92 eV, against a bar of 0.35 and 1.76 for predicting no change", "least_change_taken_as_resolved": "0.95 eV"}, "conduction offset": {"bar": "missed, with a mean error in a change of 0.70 eV, against a bar of 0.35 and 1.42 for predicting no change", "least_change_taken_as_resolved": "0.95 eV"}}}, "known_limit": "Our DFT code often warns that a k-mesh, which is shifted off Γ, lacks the crystal's symmetry. For 107 bulk crystals with that warning, the HSE06 gaps were within 0.1 eV of VASP's. Its effect on the slabs is untested.", "warnings": ["Nothing tests how far the two crystals would react in time, or whether this interface could be grown. Other faces, endings or oxygen contents can give very different values."], "substrate": {"formula": "MoS2", "space_group": "R3m", "lattice_lengths_A": [3.178, 3.178, 18.608], "face": "(0001)", "cells_in_the_ending": 1, "outer_planes_before_relaxing": "S, Mo at 1.6 Å", "on_the_relaxed_bare_face": "each element's outermost atom lies at a depth of 0.0 Å for S and 1.6 Å for Mo", "hse06_gap_eV": 1.41, "r2scan_rvv10_gap_without_spin_orbit_coupling_eV": 1.02, "spin_orbit_coupling_included": true, "bare_ionisation_energy_eV": 5.74, "bare_electron_affinity_eV": 4.32}, "film": {"formula": "MgF2", "space_group": "P4_2/mnm", "lattice_lengths_A": [4.586, 4.586, 3.027], "face": "(101)", "cells_in_the_ending": 1, "outer_planes_before_relaxing": "F₂, Mg₂ at 0.8 Å, F₂ at 1.5 Å, F₂ at 2.5 Å", "on_the_relaxed_bare_face": "each element's outermost atom lies at a depth of 0.0 Å for F and 0.7 Å for Mg", "note": "The lattice lengths are the unstrained crystal's, and the bare levels the strained film's.", "hse06_gap_eV": 9.63, "r2scan_rvv10_gap_without_spin_orbit_coupling_eV": 8.14, "spin_orbit_coupling_included": false, "bare_ionisation_energy_eV": 10.51, "bare_electron_affinity_eV": 0.88}, "fit": "2 cells of MgF₂(101) on 6 of MoS₂(0001), with [10-1] along [10-10], in 52.5 Å² and 168 atoms; the film is strained by +3.9% and +0.2% in the plane and −1.5% along its normal", "values": {"valence_offset_eV": -4.65, "conduction_offset_eV": 3.58, "work_of_separation_J_per_m2": 0.29, "shortest_distance_across_A": 2.96, "interface_dipole_eV": 0.13, "alignment": "straddling (type I), with the lower conduction edge in MoS₂ and the higher valence edge in MoS₂"}, "standard_errors": {}, "definitions": {"valence_offset_eV": "The film's valence edge less the substrate's.", "conduction_offset_eV": "The film's conduction edge less the substrate's.", "work_of_separation_J_per_m2": "The energy to part the interface into two relaxed slabs, with the film still strained.", "shortest_distance_across_A": "The shortest distance between an atom of the substrate and one of the film.", "interface_dipole_eV": "How far joining raises the film's levels against the substrate's, from where a common vacuum level puts them."}, "search": ["the learned potential PET-MAD, with D3's dispersion, relaxed 32 placings, and has a work of separation of 0.29 J/m² for this one", "MoS₂ ends, before relaxing and in one cell of its face, in S, Mo at 1.6 Å", "MgF₂ ends, before relaxing and in one cell of its face, in F₂, Mg₂ at 0.8 Å, F₂ at 1.5 Å, F₂ at 2.5 Å"], "other_endings": [], "bonding": "shortest distance across 2.96 Å (F–S, the film's atom first); contacts within 1.17 times their covalent radii and 0.7 Å of both atoms' shortest: none", "structure": {"cell_A": [[0.0, 5.504, 0.0], [-9.533, 0.0, 0.0], [0.0, 0.0, 56.0]], "symbols": "S Mo S S Mo S S Mo S S Mo S S Mo S S Mo S S Mo S S Mo S S Mo S S Mo S S Mo S S Mo S S Mo S S Mo S S Mo S S Mo S S Mo S S Mo S S Mo S S Mo S S Mo S S Mo S S Mo S S Mo S F F Mg Mg F F F F Mg Mg F F F F Mg Mg F F F F Mg Mg F F F F Mg Mg F F F F Mg Mg F F F F Mg Mg F F F F Mg Mg F F F F Mg Mg F F F F Mg Mg F F F F Mg Mg F F F F Mg Mg F F F F Mg Mg F F F F Mg Mg F F F F Mg Mg F F F F Mg Mg F F", "substrate_atoms": 72, "positions_from_the_learned_potential_A": [[-4.77, 0.93, 6.51], [-4.77, 2.76, 8.06], [-4.77, 0.93, 9.62], [-6.36, 0.0, 12.65], [-6.36, 1.83, 14.21], [-6.36, 0.0, 15.76], [-6.36, 1.83, 18.86], [-4.77, 0.92, 20.41], [-6.36, 1.83, 21.96], [-4.78, 0.91, 24.97], [-4.77, 2.75, 26.52], [-4.76, 0.92, 28.09], [-6.36, 3.68, 6.51], [-6.36, 0.01, 8.06], [-6.36, 3.68, 9.62], [-7.94, 2.75, 12.65], [-7.94, 4.59, 14.21], [-7.94, 2.75, 15.76], [-7.94, 4.59, 18.86], [-6.36, 3.67, 20.41], [-7.94, 4.59, 21.96], [-6.36, 3.67, 24.98], [-6.36, 5.5, 26.54], [-6.34, 3.66, 28.08], [-1.59, 0.93, 6.51], [-1.59, 2.76, 8.06], [-1.59, 0.93, 9.62], [-3.18, 0.0, 12.65], [-3.18, 1.83, 14.21], [-3.18, 0.0, 15.76], [-3.18, 1.83, 18.86], [-1.59, 0.92, 20.41], [-3.18, 1.83, 21.96], [-1.59, 0.92, 24.96], [-1.6, 2.76, 26.51], [-1.59, 0.93, 28.06], [-3.18, 3.68, 6.51], [-3.18, 0.01, 8.06], [-3.18, 3.68, 9.62], [-4.77, 2.75, 12.65], [-4.77, 4.59, 14.21], [-4.77, 2.75, 15.76], [-4.77, 4.59, 18.86], [-3.18, 3.67, 20.41], [-4.77, 4.59, 21.96], [-3.19, 3.67, 24.96], [-3.18, 0.0, 26.52], [-3.18, 3.68, 28.06], [-7.95, 0.93, 6.51], [-7.95, 2.76, 8.06], [-7.95, 0.93, 9.62], [-0.0, 0.0, 12.65], [-0.0, 1.83, 14.21], [-9.53, 0.0, 15.76], [-0.0, 1.83, 18.86], [-7.94, 0.92, 20.41], [-9.53, 1.83, 21.96], [-7.94, 0.92, 24.97], [-7.95, 2.75, 26.53], [-7.96, 0.91, 28.07], [-0.0, 3.68, 6.51], [-0.0, 0.01, 8.06], [-0.0, 3.68, 9.62], [-1.59, 2.75, 12.65], [-1.59, 4.59, 14.21], [-1.59, 2.75, 15.76], [-1.59, 4.59, 18.86], [-0.0, 3.67, 20.41], [-1.59, 4.59, 21.96], [-9.53, 3.67, 24.97], [-0.01, 0.0, 26.51], [-0.02, 3.68, 28.08], [-5.1, 1.11, 49.49], [-4.68, 3.86, 49.49], [-3.84, 5.38, 48.74], [-5.95, 2.63, 48.73], [-7.02, 4.28, 48.11], [-7.53, 1.52, 48.11], [-5.16, 2.78, 46.96], [-4.63, 0.03, 46.96], [-3.68, 1.64, 46.28], [-6.1, 4.39, 46.28], [-7.01, 0.5, 45.54], [-7.54, 3.25, 45.54], [-5.14, 4.49, 44.53], [-4.64, 1.73, 44.53], [-3.7, 3.32, 43.78], [-6.08, 0.57, 43.78], [-7.03, 2.16, 43.03], [-7.52, 4.91, 43.03], [-5.14, 0.65, 42.04], [-4.64, 3.4, 42.04], [-3.7, 4.99, 41.29], [-6.08, 2.24, 41.29], [-7.03, 3.83, 40.54], [-7.52, 1.07, 40.54], [-5.14, 2.32, 39.55], [-4.64, 5.07, 39.55], [-3.7, 1.16, 38.8], [-6.08, 3.91, 38.8], [-7.03, 5.5, 38.05], [-7.52, 2.74, 38.05], [-5.14, 3.99, 37.06], [-4.64, 1.24, 37.06], [-3.7, 2.83, 36.31], [-6.08, 0.08, 36.31], [-6.99, 1.7, 35.58], [-7.56, 4.45, 35.58], [-5.18, 0.14, 34.54], [-4.6, 2.9, 34.54], [-3.72, 4.52, 33.81], [-6.06, 1.77, 33.81], [-6.98, 3.4, 33.16], [-7.57, 0.65, 33.16], [-5.17, 1.87, 31.98], [-4.62, 4.62, 31.99], [-3.6, 0.77, 31.36], [-6.2, 3.53, 31.36], [-7.04, 5.08, 30.68], [-7.53, 2.33, 30.68], [-0.34, 1.11, 49.49], [-9.45, 3.86, 49.49], [-8.6, 5.38, 48.74], [-1.18, 2.63, 48.73], [-2.25, 4.28, 48.11], [-2.77, 1.52, 48.11], [-0.39, 2.78, 46.96], [-9.39, 0.03, 46.96], [-8.45, 1.64, 46.28], [-1.34, 4.39, 46.28], [-2.24, 0.5, 45.54], [-2.77, 3.25, 45.54], [-0.37, 4.49, 44.53], [-9.41, 1.73, 44.53], [-8.47, 3.32, 43.78], [-1.32, 0.57, 43.78], [-2.26, 2.16, 43.03], [-2.75, 4.91, 43.03], [-0.37, 0.65, 42.04], [-9.41, 3.4, 42.04], [-8.47, 4.99, 41.29], [-1.32, 2.24, 41.29], [-2.26, 3.83, 40.54], [-2.75, 1.07, 40.54], [-0.37, 2.32, 39.55], [-9.41, 5.07, 39.55], [-8.47, 1.16, 38.8], [-1.32, 3.91, 38.8], [-2.26, 5.5, 38.05], [-2.75, 2.74, 38.05], [-0.37, 3.99, 37.06], [-9.41, 1.24, 37.06], [-8.47, 2.83, 36.31], [-1.32, 0.08, 36.31], [-2.22, 1.7, 35.58], [-2.79, 4.45, 35.58], [-0.41, 0.14, 34.54], [-9.37, 2.89, 34.54], [-8.48, 4.52, 33.82], [-1.3, 1.76, 33.81], [-2.22, 3.39, 33.15], [-2.8, 0.64, 33.14], [-0.4, 1.86, 31.99], [-9.38, 4.62, 31.99], [-8.35, 0.78, 31.38], [-1.42, 3.52, 31.37], [-2.28, 5.05, 30.66], [-2.72, 2.29, 30.66]], "relaxed_positions_A": [[-4.77, 0.93, 6.51], [-4.77, 2.76, 8.06], [-4.77, 0.93, 9.62], [-6.36, 0.0, 12.65], [-6.36, 1.83, 14.21], [-6.36, 0.0, 15.76], [-6.36, 1.83, 18.86], [-4.77, 0.92, 20.41], [-6.36, 1.83, 21.96], [-4.78, 0.91, 25.0], [-4.77, 2.75, 26.54], [-4.76, 0.92, 28.11], [-6.36, 3.68, 6.51], [-6.36, 0.01, 8.06], [-6.36, 3.68, 9.62], [-7.94, 2.75, 12.65], [-7.94, 4.59, 14.21], [-7.94, 2.75, 15.76], [-7.94, 4.59, 18.86], [-6.36, 3.67, 20.41], [-7.94, 4.59, 21.96], [-6.36, 3.67, 25.0], [-6.36, 5.5, 26.56], [-6.35, 3.66, 28.1], [-1.59, 0.93, 6.51], [-1.59, 2.76, 8.06], [-1.59, 0.93, 9.62], [-3.18, 0.0, 12.65], [-3.18, 1.83, 14.21], [-3.18, 0.0, 15.76], [-3.18, 1.83, 18.86], [-1.59, 0.92, 20.41], [-3.18, 1.83, 21.96], [-1.59, 0.92, 24.98], [-1.6, 2.75, 26.53], [-1.59, 0.92, 28.08], [-3.18, 3.68, 6.51], [-3.18, 0.01, 8.06], [-3.18, 3.68, 9.62], [-4.77, 2.75, 12.65], [-4.77, 4.59, 14.21], [-4.77, 2.75, 15.76], [-4.77, 4.59, 18.86], [-3.18, 3.67, 20.41], [-4.77, 4.59, 21.96], [-3.19, 3.67, 24.98], [-3.18, 0.0, 26.54], [-3.19, 3.68, 28.08], [-7.95, 0.93, 6.51], [-7.95, 2.76, 8.06], [-7.95, 0.93, 9.62], [0.0, 0.0, 12.65], [0.0, 1.83, 14.21], [-9.53, 0.0, 15.76], [0.0, 1.83, 18.86], [-7.94, 0.92, 20.41], [-9.53, 1.83, 21.96], [-7.94, 0.92, 25.0], [-7.95, 2.75, 26.56], [-7.96, 0.91, 28.09], [-0.0, 3.68, 6.51], [-0.0, 0.01, 8.06], [-0.0, 3.68, 9.62], [-1.59, 2.75, 12.65], [-1.59, 4.59, 14.21], [-1.59, 2.75, 15.76], [-1.59, 4.59, 18.86], [0.0, 3.67, 20.41], [-1.59, 4.59, 21.96], [-9.53, 3.66, 24.99], [-0.01, -0.0, 26.54], [-0.02, 3.67, 28.11], [-5.1, 1.11, 49.5], [-4.68, 3.86, 49.5], [-3.84, 5.37, 48.75], [-5.95, 2.62, 48.75], [-7.02, 4.27, 48.12], [-7.53, 1.52, 48.12], [-5.16, 2.77, 46.97], [-4.63, 0.02, 46.97], [-3.68, 1.63, 46.3], [-6.1, 4.38, 46.3], [-7.01, 0.49, 45.56], [-7.54, 3.24, 45.56], [-5.14, 4.48, 44.54], [-4.64, 1.72, 44.54], [-3.7, 3.31, 43.79], [-6.08, 0.56, 43.79], [-7.03, 2.15, 43.04], [-7.52, 4.9, 43.05], [-5.14, 0.65, 42.05], [-4.64, 3.39, 42.05], [-3.7, 4.98, 41.31], [-6.08, 2.23, 41.3], [-7.03, 3.82, 40.55], [-7.52, 1.06, 40.56], [-5.14, 2.32, 39.56], [-4.64, 5.06, 39.56], [-3.7, 1.15, 38.82], [-6.08, 3.9, 38.81], [-7.03, 5.49, 38.07], [-7.52, 2.73, 38.07], [-5.14, 3.99, 37.07], [-4.64, 1.23, 37.07], [-3.7, 2.82, 36.33], [-6.08, 0.07, 36.32], [-6.98, 1.69, 35.59], [-7.56, 4.44, 35.59], [-5.17, 0.14, 34.55], [-4.61, 2.89, 34.55], [-3.72, 4.52, 33.82], [-6.06, 1.77, 33.82], [-6.98, 3.4, 33.16], [-7.56, 0.65, 33.17], [-5.16, 1.88, 31.99], [-4.62, 4.62, 32.0], [-3.59, 0.77, 31.36], [-6.2, 3.54, 31.38], [-7.03, 5.1, 30.68], [-7.53, 2.35, 30.68], [-0.34, 1.11, 49.5], [-9.45, 3.86, 49.5], [-8.6, 5.37, 48.75], [-1.18, 2.62, 48.75], [-2.25, 4.27, 48.12], [-2.77, 1.52, 48.12], [-0.39, 2.77, 46.97], [-9.39, 0.02, 46.97], [-8.44, 1.63, 46.3], [-1.34, 4.38, 46.3], [-2.24, 0.49, 45.56], [-2.77, 3.24, 45.56], [-0.37, 4.48, 44.54], [-9.41, 1.72, 44.54], [-8.47, 3.31, 43.79], [-1.32, 0.56, 43.79], [-2.26, 2.15, 43.04], [-2.75, 4.9, 43.05], [-0.37, 0.65, 42.05], [-9.41, 3.39, 42.05], [-8.47, 4.98, 41.31], [-1.32, 2.23, 41.3], [-2.26, 3.82, 40.55], [-2.75, 1.06, 40.56], [-0.37, 2.32, 39.56], [-9.41, 5.06, 39.56], [-8.47, 1.15, 38.82], [-1.32, 3.9, 38.81], [-2.26, 5.49, 38.07], [-2.75, 2.73, 38.07], [-0.37, 3.99, 37.07], [-9.41, 1.23, 37.07], [-8.47, 2.82, 36.33], [-1.32, 0.07, 36.32], [-2.22, 1.69, 35.59], [-2.79, 4.44, 35.59], [-0.41, 0.14, 34.55], [-9.37, 2.89, 34.55], [-8.48, 4.52, 33.82], [-1.3, 1.76, 33.82], [-2.22, 3.39, 33.15], [-2.8, 0.64, 33.15], [-0.4, 1.87, 32.0], [-9.38, 4.63, 32.0], [-8.35, 0.79, 31.39], [-1.42, 3.53, 31.37], [-2.28, 5.06, 30.66], [-2.72, 2.3, 30.66]], "largest_force_eV_per_A": 0.016}, "run_times": ["structure search with the learned potential PET-MAD and D3 (168 atoms): 308 s on 16 vCPUs (AMD EPYC).", "r²SCAN+rVV10 potentials and edges of a bulk crystal in our DFT code, 2 runs (3 to 6 atoms): 3 to 9 s each on 16 vCPUs (AMD EPYC).", "HSE06 band edges of a bulk crystal in our DFT code, 2 runs (3 to 6 atoms): 5 to 17 s each on 16 vCPUs (AMD EPYC, Intel Xeon).", "r²SCAN+rVV10 relaxation of a slab in our DFT code, 3 runs (72 to 168 atoms): 36 to 664 s each on 16 vCPUs (AMD EPYC).", "r²SCAN+rVV10 single point of a slab in our DFT code, 3 runs (72 to 168 atoms): 30 to 129 s each on 16 vCPUs (AMD EPYC, Intel Xeon)."]}